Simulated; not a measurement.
{"formula": "La3CuIn3", "space_group": "C2/m", "property": "orbital make-up of the electronic states", "method": {"name": "r²SCAN, with Löwdin's projections of the states", "program": "our DFT code", "known_error": "In our tests on 61 crystals, our DFT code and VASP agreed within 0.05 eV on a centre and 1 point on a share nine times in ten, but another choice of orbitals often changes a share by 10 to 60% of itself, and typically moves a centre by 0.1 eV, or by 0.3 for an early metal's d and 0.7 for a metal's p."}, "notes": ["Our DFT code projects the states on free atoms' orbitals, made orthogonal by Löwdin's method, and our own script averages over energy, so counts and shares are approximate.", "A shell's centre is the mean energy of the middle 80% of its filled states, over all its element's atoms, and its marks are the means around their 10% and 90% points. Its count includes its share of the bonds, so a formally empty shell has one too.", "Energies are from the Fermi level, and states are counted down to −12 eV, or −17 for La 5d, In 5s and In 5p. A shell may have gaps between its marks, so its centre is a mean and needn't be a level. Weight in a distant band can pull a mark far out, and the centre too.", "Densities of states are of both spins, and are converged to about 5%, except beside narrow peaks and in dips. Those at the Fermi level are averaged over about 0.1 eV, so beside a steep edge they take in its tail.", "The rest of the states lies in shells that aren't named, such as most elements' outer s, or in no orbital, as between the atoms. Most metals' empty p shells aren't projected on, so their neighbours' counts and shares take in part of that weight.", "The d shell of La is wide enough to take in part of the neighbours' states, so its weight in the filled states and at the Fermi level can be too high.", "The f shell of La is empty in the free atom, so its count is mixed in from other states, and its weight in the filled states and at the Fermi level depends much on the projection.", "These states are calculated without spin–orbit coupling, which would split In 5p."], "values": {"filled_shells": {"La 5d": {"electrons_per_atom": 2.0, "centre_eV": -1.56, "lower_mark_eV": -5.1, "upper_mark_eV": -0.2}, "La 4f": {"electrons_per_atom": 0.1, "centre_eV": -0.95, "lower_mark_eV": -3.4, "upper_mark_eV": -0.2}, "Cu 3d": {"electrons_per_atom": 9.7, "centre_eV": -2.71, "lower_mark_eV": -3.0, "upper_mark_eV": -2.3}, "In 5s": {"electrons_per_atom": 1.2, "centre_eV": -5.38, "lower_mark_eV": -6.7, "upper_mark_eV": -2.6}, "In 5p": {"electrons_per_atom": 2.3, "centre_eV": -1.45, "lower_mark_eV": -4.3, "upper_mark_eV": -0.3}}, "states_at_the_fermi_level_per_eV_per_atom": 0.66, "mean_states_per_eV_per_atom_in_ranges_from_the_fermi_level": {"−1.5 to 0 eV": 0.87, "−0.3 to 0 eV": 0.86, "0 to 0.3 eV": 0.84, "0 to 1.5 eV": 0.76}, "shares_at_the_fermi_level_percent": {"La 5d": 49, "In 5p": 36, "La 4f": 5, "Cu 3d": 2, "In 5s": 1, "the rest": 6}, "states_at_the_fermi_level_per_eV_per_atom_of_its_element": {"La 5d": 0.76, "La 4f": 0.077, "Cu 3d": 0.11, "In 5s": 0.017, "In 5p": 0.55}}, "structure": {"cell": {"a": 11.524, "b": 4.78, "c": 16.032, "beta": 111.57}, "sites": [["La", "4i", 0.0129, 0, 0.2656], ["La", "4i", 0.1774, 0, 0.5805], ["La", "4i", 0.3391, 0, 0.8896], ["Cu", "4i", 0.3563, 0, 0.1059], ["In", "4i", 0.0952, 0, 0.9563], ["In", "4i", 0.303, 0, 0.2612], ["In", "4i", 0.4618, 0, 0.5774]], "relaxed_in": "r²SCAN", "starting_structure": "a guess, made by putting other elements into a known structure and scaling its cell"}, "ground_state": {"method": "r²SCAN", "program": "our DFT code", "energy_above_hull_meV_per_atom": 46, "magnetic_order": "none"}, "notes_on_the_results": {"notes": ["Within 1.5 eV of the Fermi level the density of states, per eV and atom and averaged over about 0.1 eV, is highest (1.30) at the upper end of that range. Within 1.5 eV of the Fermi level it is lowest (0.54) at +0.85 eV."]}, "run_times": {"this_property": ["Our DFT code, r²SCAN single point with density of states (14 atoms, 8×8×8 k-mesh, 15×15×15 k-mesh for the density of states): 8.0 min on 16 vCPUs (Intel Xeon)."]}}